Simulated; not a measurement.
{"formula": "EuGdAl3O7", "space_group": "P2_1", "property": "magnetic ground state among collinear orders", "method": {"name": "r²SCAN", "program": "dft", "known_error": "On compounds whose moments are Eu's in our tests, it told rightly whether a magnet has a net moment or is an antiferromagnet in 40 of 65, gave a net moment to 25 of the 51 antiferromagnets, and gave moments to all 6 that have no magnetic order. Its competing phases and elements may have used any of our builds. Put on one zero, their energies agreed within 0.13 meV per atom in nine of ten, but about one magnetic run in fifty ended in another state."}, "notes": ["The moments are spins alone, and a site's is that within a sphere whose radius is about 0.4 of its atom's shortest bond.", "r²SCAN can make the volume of a compound of divalent Eu 5% too small.", "r²SCAN puts europium's filled 4f states too high, so the real gap may be much wider than r²SCAN's."], "caution": "Some of these results are doubtful; see the notes after them.", "values": {"magnetic_order": "ferrimagnetic", "kind_of_order_is_decided_in_this_method": true, "net_moment_μB_per_formula_unit": 0.0, "site_moments_μB": {"Eu": 6.74, "Gd": -6.86}, "list_of_orders": [{"order": "the ground state's order (spins opposed in all of the Eu–Gd pairs at 3.57 Å, all at 4.08 Å, none of the Gd–Gd pairs at 4.16 Å and none of the Eu–Eu pairs at 5.13 Å)", "energy_meV_per_magnetic_atom": -7.2}, {"order": "spins opposed in all of the Eu–Gd pairs at 3.57 Å, all at 4.08 Å, none of the Gd–Gd pairs at 4.16 Å and all of the Eu–Eu pairs at 5.13 Å", "energy_meV_per_magnetic_atom": -6.8}, {"order": "spins opposed in all of the Eu–Gd pairs at 3.57 Å, all at 4.08 Å, all of the Gd–Gd pairs at 4.16 Å and none of the Eu–Eu pairs at 5.13 Å", "energy_meV_per_magnetic_atom": -6.3}, {"order": "parallel spins", "energy_meV_per_magnetic_atom": 0}]}, "structure": {"cell": {"a": 5.129, "b": 7.788, "c": 7.82, "beta": 90.61}, "sites": [["Eu", "2a", 0.0094, 0, 0.0863], ["Gd", "2a", 0.0105, 0.3274, 0.4063], ["Al", "2a", 0.4591, 0.522, 0.5971], ["Al", "2a", 0.4628, 0.8087, 0.8833], ["Al", "2a", 0.4966, 0.1648, 0.7461], ["O", "2a", 0.2011, 0.3051, 0.1345], ["O", "2a", 0.203, 0.0227, 0.41], ["O", "2a", 0.2884, 0.5797, 0.4071], ["O", "2a", 0.2978, 0.9978, 0.8194], ["O", "2a", 0.3087, 0.3239, 0.6421], ["O", "2a", 0.3176, 0.6651, 0.7395], ["O", "2a", 0.3325, 0.757, 0.0829]], "relaxed_in": "r²SCAN", "starting_structure": "a guess, made by putting other elements into another crystal's structure, and relaxing or resizing it with learned potentials"}, "ground_state": {"method": "r²SCAN", "program": "dft", "energy_above_hull_meV_per_atom": 8}, "notes_on_the_results": {"notes": ["By their coarse meshes of k-points, the list's energies can be several meV off.", "Spins are opposed in all of the Eu–Gd pairs at 3.57 Å and in all at 4.08 Å.", "This is the lowest state found from 18 collinear starts. The list's distances and energies, per Eu or Gd atom, are from rougher runs with fewer k-points, on the structure relaxed from parallel spins. With the full k-points, and relaxed only where that promised a gain, this state lies 7.2 meV per Eu or Gd atom below parallel spins. Relaxing this order promised next to no gain, so its structure is the one to which the parallel start relaxed. The list leaves out further states, from −6.1 up."]}}